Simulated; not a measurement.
{"formula": "Sc8RhIn3", "space_group": "P6_3mc", "property": "Bader charges", "method": {"name": "r²SCAN, with Bader's analysis of the density", "program": "our DFT code", "known_error": "In our tests on over 100 crystals, our DFT code's and VASP's mean charges of an element differed by 0.01 e in the median, and by about 0.3 e at most, in perchlorates, where our DFT code's match a calculation with all the electrons."}, "notes": ["A Bader charge is not an oxidation state: in a salt it's usually smaller, and in an alloy it also counts how the atoms share the space.", "Our own script averages the atoms' charges, and gives any maximum of the density on a bond between two like atoms of a non-metal or metalloid to those atoms.", "Electrons between the atoms, as in an electride, count as an atom's unless the density has a maximum there."], "values": {"mean_charges_e": {"Sc": 1.33, "Rh": -3.44, "In": -2.4}, "mean_basin_volumes_Å3": {"Sc": 13.8, "Rh": 38.3, "In": 40.1}}, "structure": {"cell": {"a": 9.783, "c": 6.487}, "sites": [["Sc", "2a", 0, 0, 0], ["Sc", "2b", "1/3", "2/3", 0.1139], ["Sc", "6c", 0.1773, 0.8227, 0.7744], ["Sc", "6c", 0.4722, 0.5278, 0.4912], ["Rh", "2b", "1/3", "2/3", 0.7132], ["In", "6c", 0.1634, 0.8366, 0.2458]], "relaxed_in": "r²SCAN", "starting_structure": "a guess, made by putting other elements into another crystal's structure, and relaxing or resizing it with learned potentials"}, "ground_state": {"method": "r²SCAN", "program": "our DFT code", "energy_above_hull_meV_per_atom": 0, "magnetic_order": "none"}, "run_times": {"this_property": ["Our DFT code, r²SCAN single point with Bader charges (24 atoms, 200 k-points): 42 s on 16 vCPUs (Intel Xeon)."]}}